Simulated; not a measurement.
{"material": "C2/m MgV₂O₆(001) on F-43m SiGe(110)", "family": "junctions of semiconductors and insulators", "design": {"substrate": "SiGe", "film": "MgV2O6", "fit": 1}, "method": "One abrupt interface between two stoichiometric slabs in vacuum, at 0 K, with the film strained to the substrate. Indices are on the axes of each space group's standard setting. Each crystal was relaxed beforehand in r²SCAN+rVV10 in VASP. The learned potential PET-MAD ranked its faces and endings, and with D3 chose the arrangement, and but for magnetic metals and some other magnets set the film's thinning and inner displacements and each slab's far face, which DFT holds as they are. r²SCAN+rVV10 in our DFT code (PAW, 480 eV, dipole correction) relaxed up to 6 Å on each side of the interface, and the same atoms of each slab alone, for up to three pairs of endings. The values are those of the pair with the highest work of separation less the cost of its two cuts, which is the potential's less what the bare slabs gain in DFT. Band edges are those of the unstrained bulk crystals in HSE06, plus any spin–orbit shift from r²SCAN in VASP, lined up by the atoms' potentials in each slab's middle, and followed to the interface along any field there.", "check_against_measurements": {"summary": "The valence offsets were compared with published measurements on 103 pairs, whatever face was measured, and the conduction offsets on 40, many of them derived from measured gaps. They were 0.91 and 0.93 eV off (root mean square). Half of the valence offsets were within 0.38 eV, but 19 missed by over 1 eV, and the worst by 3.9 eV. Sorted afterwards, those with a face that is said to be made neutral by a partly filled plane, or with a warning of a field, did no better than predicting no change, and those with a gap of over 6 eV were about 1.2 eV off. The work and the dipole are unchecked. About a fifth of the library was added after this comparison: most of its magnets, ordered alloys and semimetals, every crystal of over 24 atoms, and those with Pr, Nd or a noble gas.", "properties": {"valence offset": {"bar": "missed, with a mean error in a change of 0.92 eV, against a bar of 0.35 and 1.76 for predicting no change", "least_change_taken_as_resolved": "0.95 eV"}, "conduction offset": {"bar": "missed, with a mean error in a change of 0.70 eV, against a bar of 0.35 and 1.42 for predicting no change", "least_change_taken_as_resolved": "0.95 eV"}}}, "known_limit": "Our DFT code often warns that a k-mesh, which is shifted off Γ, lacks the crystal's symmetry. For 107 bulk crystals with that warning, the HSE06 gaps were within 0.1 eV of VASP's. Its effect on the slabs is untested.", "warnings": ["Nothing tests how far the two crystals would react in time, or whether this interface could be grown. Other faces, endings or oxygen contents can give very different values."], "caution": "Some of these results are doubtful; see the notes after them.", "substrate": {"formula": "SiGe", "space_group": "F-43m", "lattice_lengths_A": [5.53, 5.53, 5.53], "face": "(110)", "cells_in_the_ending": 1, "outer_planes_before_relaxing": "SiGe, SiGe at 2.0 Å", "on_the_relaxed_bare_face": "each element's outermost atom lies at a depth of 0.0 Å for Ge and 0.8 Å for Si", "hse06_gap_eV": 1.01, "r2scan_rvv10_gap_without_spin_orbit_coupling_eV": 0.72, "spin_orbit_coupling_included": true, "bare_ionisation_energy_eV": 5.11, "bare_electron_affinity_eV": 4.1}, "film": {"formula": "MgV2O6", "space_group": "C2/m", "lattice_lengths_A": [9.242, 3.469, 6.634], "face": "(001)", "cells_in_the_ending": 1, "outer_planes_before_relaxing": "O, V at 0.5 Å, O at 0.9 Å, O at 2.0 Å", "on_the_relaxed_bare_face": "each element's outermost atom lies at a depth of 0.0 Å for O, 0.7 Å for V and 2.8 Å for Mg", "note": "The lattice lengths are the unstrained crystal's, and the bare levels the strained film's.", "hse06_gap_eV": 3.98, "r2scan_rvv10_gap_without_spin_orbit_coupling_eV": 2.85, "spin_orbit_coupling_included": false, "bare_ionisation_energy_eV": 8.08, "bare_electron_affinity_eV": 4.1}, "fit": "4 cells of MgV₂O₆(001) on 3 of SiGe(110), with [010] along [1-1-2], in 64.9 Å² and 186 atoms; the film is strained by +3.6% and −2.4% in the plane and +0.7% along its normal", "values": {"valence_offset_eV": -3.26, "conduction_offset_eV": -0.28, "work_of_separation_J_per_m2": 0.74, "shortest_distance_across_A": 1.72, "interface_dipole_eV": -0.28, "alignment": "staggered (type II), with the lower conduction edge in MgV₂O₆ and the higher valence edge in SiGe"}, "standard_errors": {}, "definitions": {"valence_offset_eV": "The film's valence edge less the substrate's.", "conduction_offset_eV": "The film's conduction edge less the substrate's.", "work_of_separation_J_per_m2": "The energy to part the interface into two relaxed slabs, with the film still strained.", "shortest_distance_across_A": "The shortest distance between an atom of the substrate and one of the film.", "interface_dipole_eV": "How far joining raises the film's levels against the substrate's, from where a common vacuum level puts them."}, "search": ["the learned potential PET-MAD, with D3's dispersion, relaxed 32 placings, and has a work of separation of 0.76 J/m² for this one", "SiGe ends, before relaxing and in one cell of its face, in SiGe, SiGe at 2.0 Å", "MgV₂O₆ ends, before relaxing and in one cell of its face, in O, V at 0.5 Å, O at 0.9 Å, O at 2.0 Å", "the far face of SiGe, away from the interface, is capped with hydrogen, which the count of atoms includes"], "other_endings": [], "bonding": "shortest distance across 1.72 Å (O–Si, the film's atom first); contacts within 1.17 times their covalent radii and 0.7 Å of both atoms' shortest: O–Si 3.1 per nm² at 1.72–1.75 Å, V–Ge 3.1 per nm² at 2.68–2.69 Å", "structure": {"cell_A": [[3.911, 5.53, 0.0], [-7.821, 5.53, 0.0], [0.0, 0.0, 56.0]], "symbols": "Ge Si Ge Si Ge Si Ge Si Ge Si Ge Si Ge Si Ge Si Ge Si Ge Si Ge Si Ge Si H H Ge Si Ge Si Ge Si Ge Si Ge Si Ge Si Ge Si Ge Si Ge Si Ge Si Ge Si Ge Si H H Ge Si Ge Si Ge Si Ge Si Ge Si Ge Si Ge Si Ge Si Ge Si Ge Si Ge Si Ge Si H H O V O O Mg O O V O O V O O Mg O O V O O V O O Mg O O V O O V O O Mg O O V O O V O O Mg O O V O O V O O Mg O O V O O V O O Mg O O V O O V O O Mg O O V O O V O O Mg O O V O O V O O Mg O O V O O V O O Mg O O V O O V O O Mg O O V O", "substrate_atoms": 78, "positions_from_the_learned_potential_A": [[-1.95, 8.28, 7.95], [0.01, 6.93, 7.93], [-3.9, 5.53, 9.87], [-5.86, 4.15, 9.87], [-1.95, 8.3, 11.82], [-3.91, 6.91, 11.82], [-3.91, 5.53, 13.78], [-1.96, 9.68, 13.78], [-1.96, 8.3, 15.73], [-3.91, 6.91, 15.73], [-3.91, 11.06, 17.69], [-1.96, 9.68, 17.69], [-1.96, 8.3, 19.64], [-3.91, 6.91, 19.64], [-3.91, 5.53, 21.6], [-1.96, 9.68, 21.6], [-1.96, 8.3, 23.55], [-3.91, 6.91, 23.55], [-3.9, 5.52, 25.5], [-1.96, 9.67, 25.56], [-2.02, 8.38, 27.61], [-3.85, 6.87, 27.48], [-3.82, 5.53, 29.43], [-5.92, 4.48, 29.47], [-1.95, 9.17, 6.7], [0.01, 6.05, 6.73], [-5.86, 8.28, 7.95], [-3.9, 6.93, 7.93], [-7.81, 5.53, 9.87], [1.96, 4.15, 9.87], [-5.86, 8.3, 11.82], [0.0, 1.38, 11.82], [0.0, 0.0, 13.78], [1.96, 4.15, 13.78], [1.96, 2.77, 15.73], [0.0, 1.38, 15.73], [-0.0, 5.53, 17.69], [1.96, 4.15, 17.69], [-5.87, 8.3, 19.64], [-0.0, 1.38, 19.64], [0.0, 0.0, 21.6], [1.96, 4.15, 21.6], [-5.87, 8.3, 23.55], [-0.0, 1.38, 23.55], [-3.92, 11.04, 25.49], [1.95, 4.14, 25.52], [-5.86, 8.15, 27.39], [-0.05, 1.3, 27.48], [-0.09, 0.3, 29.65], [2.11, 4.39, 28.92], [1.96, 3.64, 6.7], [-3.9, 6.05, 6.73], [-1.95, 2.75, 7.95], [0.01, 1.4, 7.93], [0.01, 5.53, 9.87], [-1.95, 4.15, 9.87], [-1.95, 2.77, 11.82], [0.0, 6.91, 11.82], [-0.0, 5.53, 13.78], [-1.96, 4.15, 13.78], [-1.96, 2.77, 15.73], [-0.0, 6.91, 15.73], [-3.91, 5.53, 17.69], [-1.96, 4.15, 17.69], [-1.96, 2.77, 19.64], [0.0, 6.91, 19.64], [-0.0, 5.53, 21.6], [-1.96, 4.15, 21.6], [-1.96, 2.77, 23.55], [0.0, 6.91, 23.55], [-0.01, 5.54, 25.52], [-1.95, 4.14, 25.52], [-1.97, 2.7, 27.44], [-0.08, 6.99, 27.45], [0.02, 5.37, 29.13], [-1.9, 4.08, 29.38], [-1.95, 3.64, 6.7], [0.01, 0.52, 6.73], [-5.26, 8.6, 49.3], [-6.05, 7.08, 48.61], [-4.8, 6.19, 48.08], [0.96, 2.12, 47.25], [-3.81, 5.49, 46.46], [-3.76, 7.53, 45.72], [2.02, 3.44, 44.77], [-4.49, 8.05, 44.32], [-5.28, 6.53, 43.69], [-3.04, 7.01, 43.03], [-3.81, 5.48, 42.42], [-5.4, 8.75, 41.99], [-4.55, 5.96, 40.99], [-4.5, 8.05, 40.3], [-6.41, 7.37, 39.61], [-3.6, 7.35, 38.61], [-2.26, 6.47, 38.18], [1.86, 3.56, 37.57], [-5.68, 6.8, 36.91], [-4.55, 8.07, 36.26], [-3.28, 7.13, 35.82], [-5.29, 8.6, 34.83], [2.76, 5.17, 34.24], [-4.13, 5.53, 33.29], [-6.19, 6.9, 32.27], [-4.81, 6.13, 31.89], [-3.71, 7.54, 31.48], [-2.33, 4.45, 49.3], [-3.12, 2.93, 48.61], [-1.87, 2.04, 48.08], [-3.93, 3.5, 47.25], [-0.87, 1.34, 46.46], [-0.83, 3.39, 45.72], [-2.87, 4.82, 44.77], [-1.56, 3.9, 44.32], [-2.34, 2.38, 43.69], [-0.11, 2.86, 43.03], [-0.88, 1.33, 42.42], [-2.46, 4.6, 41.99], [-1.62, 1.82, 40.99], [-1.57, 3.9, 40.3], [-3.48, 3.22, 39.61], [-0.67, 3.2, 38.61], [0.68, 2.32, 38.18], [-3.03, 4.94, 37.57], [-2.75, 2.65, 36.91], [-1.55, 3.88, 36.29], [-0.26, 2.99, 35.78], [-2.31, 4.43, 34.9], [-2.25, 6.4, 34.23], [-1.09, 1.59, 33.32], [-3.33, 2.97, 32.68], [-2.08, 2.14, 32.07], [-1.35, 3.45, 30.88], [-7.22, 5.83, 49.3], [-4.1, 9.85, 48.61], [-2.84, 8.96, 48.08], [2.92, 4.89, 47.25], [-1.85, 8.25, 46.46], [-5.72, 4.77, 45.72], [0.07, 0.67, 44.77], [-6.45, 5.29, 44.32], [-3.32, 9.3, 43.69], [-5.0, 4.25, 43.03], [-1.86, 8.25, 42.42], [-7.35, 5.98, 41.99], [-2.59, 8.73, 40.99], [-6.46, 5.29, 40.3], [-4.45, 10.13, 39.61], [-5.56, 4.58, 38.61], [-4.21, 3.7, 38.18], [-0.09, 0.79, 37.57], [-3.72, 9.57, 36.91], [-6.45, 5.28, 36.33], [-5.13, 4.37, 35.93], [-7.13, 5.82, 34.88], [0.73, 2.28, 34.04], [-2.22, 8.48, 33.62], [-4.27, 9.98, 32.57], [-3.04, 8.94, 32.24], [-5.7, 4.26, 31.18], [-0.37, 7.21, 49.3], [-1.16, 5.7, 48.61], [0.09, 4.81, 48.08], [-1.97, 6.27, 47.25], [1.08, 4.11, 46.46], [1.13, 6.15, 45.72], [-0.91, 7.59, 44.77], [0.39, 6.67, 44.32], [-0.39, 5.15, 43.69], [1.85, 5.63, 43.03], [1.07, 4.1, 42.42], [-0.51, 7.36, 41.99], [0.34, 4.58, 40.99], [0.39, 6.67, 40.3], [-1.52, 5.98, 39.61], [1.28, 5.97, 38.61], [2.63, 5.09, 38.18], [-1.07, 7.71, 37.57], [-0.79, 5.42, 36.91], [0.38, 6.65, 36.31], [1.69, 5.74, 35.82], [-0.37, 7.14, 34.9], [-4.23, 3.66, 34.31], [0.53, 4.02, 32.9], [-1.41, 5.85, 32.45], [-0.21, 4.99, 31.77], [1.1, 6.25, 31.43]], "relaxed_positions_A": [[-1.95, 8.28, 7.95], [0.01, 6.93, 7.93], [-3.9, 5.53, 9.87], [-5.86, 4.15, 9.87], [-1.95, 8.3, 11.82], [-3.91, 6.91, 11.82], [-3.91, 5.53, 13.78], [-1.96, 9.68, 13.78], [-1.96, 8.3, 15.73], [-3.91, 6.91, 15.73], [-3.91, 11.06, 17.69], [-1.96, 9.68, 17.69], [-1.96, 8.3, 19.64], [-3.91, 6.91, 19.64], [-3.91, 5.53, 21.6], [-1.96, 9.68, 21.6], [-1.96, 8.3, 23.55], [-3.91, 6.91, 23.55], [-3.9, 5.52, 25.5], [-1.95, 9.67, 25.55], [-2.01, 8.38, 27.6], [-3.83, 6.86, 27.47], [-3.82, 5.52, 29.43], [-5.92, 4.49, 29.41], [-1.95, 9.17, 6.7], [0.01, 6.05, 6.73], [-5.86, 8.28, 7.95], [-3.9, 6.93, 7.93], [-7.81, 5.53, 9.87], [1.96, 4.15, 9.87], [-5.86, 8.3, 11.82], [0.0, 1.38, 11.82], [0.0, 0.0, 13.78], [1.96, 4.15, 13.78], [1.96, 2.77, 15.73], [0.0, 1.38, 15.73], [0.0, 5.53, 17.69], [1.96, 4.15, 17.69], [-5.87, 8.3, 19.64], [0.0, 1.38, 19.64], [0.0, 0.0, 21.6], [1.96, 4.15, 21.6], [-5.87, 8.3, 23.55], [0.0, 1.38, 23.55], [-3.91, 11.04, 25.48], [1.95, 4.14, 25.53], [-5.85, 8.11, 27.43], [-0.07, 1.31, 27.44], [-0.09, 0.34, 29.64], [2.14, 4.41, 28.86], [1.96, 3.64, 6.7], [-3.9, 6.05, 6.73], [-1.95, 2.75, 7.95], [0.01, 1.4, 7.93], [0.01, 5.53, 9.87], [-1.95, 4.15, 9.87], [-1.95, 2.77, 11.82], [0.0, 6.91, 11.82], [0.0, 5.53, 13.78], [-1.96, 4.15, 13.78], [-1.96, 2.77, 15.73], [0.0, 6.91, 15.73], [-3.91, 5.53, 17.69], [-1.96, 4.15, 17.69], [-1.96, 2.77, 19.64], [0.0, 6.91, 19.64], [0.0, 5.53, 21.6], [-1.96, 4.15, 21.6], [-1.96, 2.77, 23.55], [0.0, 6.91, 23.55], [-0.02, 5.54, 25.53], [-1.96, 4.14, 25.51], [-1.98, 2.72, 27.43], [-0.07, 7.0, 27.44], [0.04, 5.38, 29.13], [-1.87, 4.09, 29.36], [-1.95, 3.64, 6.7], [0.01, 0.52, 6.73], [-5.27, 8.6, 49.26], [-6.05, 7.08, 48.56], [-4.8, 6.2, 48.03], [0.96, 2.12, 47.21], [-3.81, 5.49, 46.41], [-3.76, 7.54, 45.68], [2.02, 3.44, 44.73], [-4.5, 8.06, 44.27], [-5.28, 6.54, 43.65], [-3.04, 7.02, 42.99], [-3.82, 5.49, 42.37], [-5.4, 8.75, 41.95], [-4.55, 5.97, 40.94], [-4.5, 8.06, 40.26], [-6.41, 7.37, 39.57], [-3.61, 7.35, 38.57], [-2.26, 6.47, 38.14], [1.86, 3.56, 37.53], [-5.68, 6.81, 36.86], [-4.54, 8.07, 36.22], [-3.25, 7.12, 35.79], [-5.27, 8.58, 34.79], [2.7, 5.18, 34.13], [-4.12, 5.57, 33.27], [-6.2, 6.93, 32.2], [-4.79, 6.17, 31.85], [-3.7, 7.56, 31.43], [-2.33, 4.45, 49.26], [-3.12, 2.94, 48.56], [-1.87, 2.05, 48.03], [-3.93, 3.51, 47.21], [-0.88, 1.35, 46.41], [-0.83, 3.39, 45.68], [-2.87, 4.83, 44.73], [-1.56, 3.91, 44.27], [-2.35, 2.39, 43.65], [-0.11, 2.87, 42.99], [-0.88, 1.34, 42.37], [-2.47, 4.6, 41.95], [-1.62, 1.82, 40.94], [-1.57, 3.91, 40.26], [-3.48, 3.22, 39.57], [-0.67, 3.21, 38.57], [0.67, 2.33, 38.14], [-3.03, 4.95, 37.53], [-2.75, 2.66, 36.86], [-1.55, 3.88, 36.24], [-0.24, 2.99, 35.75], [-2.29, 4.43, 34.84], [-2.28, 6.42, 34.14], [-1.12, 1.63, 33.34], [-3.35, 3.03, 32.61], [-2.07, 2.2, 32.06], [-1.31, 3.49, 30.87], [-7.22, 5.84, 49.26], [-4.1, 9.85, 48.56], [-2.85, 8.96, 48.03], [2.91, 4.89, 47.21], [-1.85, 8.26, 46.41], [-5.72, 4.77, 45.68], [0.06, 0.68, 44.73], [-6.45, 5.29, 44.27], [-3.32, 9.3, 43.65], [-5.0, 4.25, 42.99], [-1.86, 8.25, 42.37], [-7.36, 5.99, 41.95], [-2.59, 8.74, 40.94], [-6.46, 5.29, 40.26], [-4.46, 10.14, 39.57], [-5.56, 4.59, 38.57], [-4.21, 3.71, 38.14], [-0.1, 0.8, 37.53], [-3.73, 9.57, 36.86], [-6.45, 5.29, 36.26], [-5.12, 4.37, 35.89], [-7.13, 5.81, 34.83], [0.74, 2.29, 33.95], [-2.24, 8.5, 33.59], [-4.26, 10.01, 32.51], [-3.04, 8.97, 32.2], [-5.71, 4.27, 31.13], [-0.38, 7.22, 49.26], [-1.16, 5.7, 48.56], [0.09, 4.81, 48.03], [-1.97, 6.27, 47.21], [1.08, 4.11, 46.41], [1.12, 6.16, 45.68], [-0.91, 7.59, 44.73], [0.39, 6.67, 44.27], [-0.39, 5.15, 43.65], [1.84, 5.63, 42.99], [1.07, 4.1, 42.37], [-0.51, 7.37, 41.95], [0.34, 4.59, 40.94], [0.38, 6.67, 40.26], [-1.52, 5.99, 39.57], [1.28, 5.97, 38.57], [2.63, 5.09, 38.14], [-1.07, 7.71, 37.53], [-0.79, 5.42, 36.86], [0.39, 6.66, 36.25], [1.69, 5.73, 35.78], [-0.36, 7.15, 34.85], [-4.25, 3.7, 34.23], [0.61, 4.09, 32.92], [-1.39, 5.92, 32.38], [-0.15, 5.06, 31.78], [1.13, 6.32, 31.39]], "largest_force_eV_per_A": 0.037}, "notes_on_the_results": {"warnings": ["Alone, the slab of SiGe has states deep in its gap, as a face that isn't fully reconstructed does. Its bare levels, the dipole and the work may therefore be far from a real surface's, and so may the line-up where the crystals hardly bond."]}, "run_times": ["structure search with the learned potential PET-MAD and D3 (186 atoms): 453 s on 16 vCPUs (AMD EPYC).", "r²SCAN+rVV10 potentials and edges of a bulk crystal in our DFT code, 2 runs (2 to 9 atoms): 3 to 6 s each on 16 vCPUs (AMD EPYC).", "HSE06 band edges of a bulk crystal in our DFT code, 2 runs (2 to 9 atoms): 4 to 11 s each on 16 vCPUs (AMD EPYC, Intel Xeon).", "r²SCAN+rVV10 relaxation of a slab in our DFT code, 3 runs (78 to 186 atoms): 69 to 583 s each on 16 vCPUs (AMD EPYC).", "r²SCAN+rVV10 single point of a slab in our DFT code, 3 runs (78 to 186 atoms): 49 to 210 s each on 16 vCPUs (AMD EPYC)."]}